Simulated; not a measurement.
{"material": "Pbcn Mo₂C(010) on Fm-3m PbTe(111)", "family": "metals on semiconductors and insulators", "design": {"substrate": "PbTe", "film": "Mo2C", "fit": 1}, "method": "One abrupt interface between two stoichiometric slabs in vacuum, at 0 K, with the film strained to the substrate. Indices are on the axes of each space group's standard setting. Each crystal was relaxed beforehand in r²SCAN+rVV10 in VASP. The learned potential PET-MAD ranked its faces and endings, and with D3 chose the arrangement, and but for magnetic metals and some other magnets set the film's thinning and inner displacements and each slab's far face, which DFT holds as they are. r²SCAN+rVV10 in our DFT code (PAW, 480 eV, dipole correction) relaxed up to 6 Å on each side of the interface, and the same atoms of each slab alone, for up to three pairs of endings. The values are those of the pair with the highest work of separation less the cost of its two cuts, which is the potential's less what the bare slabs gain in DFT. Band edges are those of the unstrained bulk crystals in HSE06, plus any spin–orbit shift, lined up by the atoms' potentials in each slab's middle, and followed to the interface along any field there. The spin–orbit shifts of PbTe are HSE06's own, on that build. They're how far the whole zone's edges move, against the mean potential, when the coupling is turned on.", "check_against_measurements": {"summary": "The barriers were compared with published measurements on 249 pairs, whatever face was measured and with a pair's two barriers related by its measured gap, and were 0.45 eV off for electrons and 0.53 for holes (root mean square), with the largest misses on wide gaps. Their differences between two substrates under one metal beat predicting none, though for electrons only narrowly without the gaps of over 5 eV, but those between two metals on one substrate didn't: they were 0.44 eV off against 0.38, though 70% of those measured at 0.2 eV or more had the right sign. The works were compared with those of 62 pairs, mostly from liquid drops on ceramics or glass and then raised by 28% (the median by which the solid metals' calculated surface energies exceed their liquids' measured surface tensions), and were 0.76 J/m² too high on average, most of all on nitrides, SiC and diamond, and their differences were worse than predicting none (1.04 against 0.54 J/m²). The dipole is unchecked. Where two metals' barriers were calculated to differ by 0.65 eV or more, the measured difference was typically a third of that, so a ranking of metals is the calculation's, and may not hold in real contacts. The 25 electron barriers that were calculated at 0.6 eV or less, with 1.5 eV or more for holes, were 0.5 eV too low on average. About a fifth of the library was added after this comparison: most of its magnets, ordered alloys and semimetals, every crystal of over 24 atoms, and those with Pr, Nd or a noble gas. Eleven electron barriers with those metals, seven of them Cr's, were then 0.77 eV off, or 0.43 without Cr on BN, which was 2.2 eV too low. Three more were stopped unfinished.", "properties": {"electron barrier": {"bar": "missed, with an error in a change of substrate of 0.63 eV, against a bar of 0.40 and 1.31 for predicting no change", "least_change_taken_as_resolved": "0.65 eV"}, "hole barrier": {"bar": "missed, with an error in a change of substrate of 0.80 eV, against a bar of 0.40 and 1.71 for predicting no change", "least_change_taken_as_resolved": "0.8 eV"}}, "failed": {"a barrier's change between two metals on one substrate": "an error of 0.44 eV, against a bar of 0.40 and 0.38 for predicting no change", "work of separation": "an error in a change of 1.04 J/m², against a bar of 0.45 and 0.54 for predicting no change"}}, "known_limit": "Against measurements of liquid metals on crystals with a gap, this method's works of separation did worse than predicting no change. They are those of ideal, clean faces, and can be many times the measured ones, above all on diamond, SiC and nitrides. Our DFT code often warns that a k-mesh, which is shifted off Γ, lacks the crystal's symmetry. For 107 bulk crystals with that warning, the HSE06 gaps were within 0.1 eV of VASP's. Its effect on the slabs is untested.", "warnings": ["Nothing tests how far the two crystals would react in time, or whether this interface could be grown. Other faces, endings or oxygen contents can give very different values."], "caution": "Some of these results are doubtful; see the notes after them.", "substrate": {"formula": "PbTe", "space_group": "Fm-3m", "lattice_lengths_A": [6.508, 6.508, 6.508], "face": "(111)", "cells_in_the_ending": 2, "outer_planes_before_relaxing": "Pb, Te₂ at 1.9 Å", "on_the_relaxed_bare_face": "each element's outermost atom lies at a depth of 0.0 Å for Pb and 1.4 Å for Te", "hse06_gap_eV": 0.2, "r2scan_rvv10_gap_without_spin_orbit_coupling_eV": 1.03, "spin_orbit_coupling_included": true, "bare_ionisation_energy_eV": 4.29, "bare_electron_affinity_eV": 4.09}, "film": {"formula": "Mo2C", "space_group": "Pbcn", "lattice_lengths_A": [4.721, 6.046, 5.207], "face": "(010)", "cells_in_the_ending": 1, "outer_planes_before_relaxing": "Mo₂C, Mo₂C at 1.5 Å", "on_the_relaxed_bare_face": "each element's outermost atom lies at a depth of 0.0 Å for C and 0.2 Å for Mo", "note": "The lattice lengths are the unstrained crystal's, and the bare levels the strained film's.", "bare_work_function_eV": 4.48}, "fit": "3 cells of Mo₂C(010) on 4 of PbTe(111), with [100] along [10-1], in 73.4 Å² and 120 atoms; the film is strained by +2.0% and −2.5% in the plane and +0.5% along its normal", "values": {"electron_barrier_eV": null, "hole_barrier_eV": null, "work_of_separation_J_per_m2": 1.73, "shortest_distance_across_A": 2.52, "interface_dipole_eV": null}, "standard_errors": {"work_of_separation_J_per_m2": 0.08, "electron_barrier_eV": null, "hole_barrier_eV": null, "interface_dipole_eV": null, "shortest_distance_across_A": 0.01}, "definitions": {"electron_barrier_eV": "The substrate's conduction edge less the Fermi level.", "hole_barrier_eV": "The Fermi level less the substrate's valence edge.", "work_of_separation_J_per_m2": "The energy to part the interface into two relaxed slabs, with the film still strained.", "shortest_distance_across_A": "The shortest distance between an atom of the substrate and one of the film.", "interface_dipole_eV": "How far joining raises the film's levels against the substrate's, from where a common vacuum level puts them.", "standard_errors": "Rough allowances for tied endings, a field in a slab, charge in r²SCAN's bands or a semimetal's gap on the k-mesh. They aren't statistical, and leave out the method's own error."}, "search": ["the learned potential PET-MAD, with D3's dispersion, relaxed 32 placings of 2 pairs of endings, and has a work of separation of 1.69 J/m² for this one", "PbTe(111) is made neutral by a partly filled outer plane, and ends, before relaxing and in 2 cells of its face, in Pb, Te₂ at 1.9 Å", "Mo₂C ends, before relaxing and in one cell of its face, in Mo₂C, Mo₂C at 1.5 Å"], "other_endings": null, "bonding": "shortest distance across 2.52 Å (C–Pb, the film's atom first); contacts within 1.17 times their covalent radii and 0.7 Å of both atoms' shortest: C–Pb 1.4 per nm² at 2.52 Å, Mo–Te 9.5 per nm² at 2.76–3.41 Å, Mo–Pb 6.8 per nm² at 2.76–3.33 Å", "structure": {"cell_A": [[4.602, 0.0, 0.0], [0.0, 15.941, 0.0], [0.0, 0.0, 48.0]], "symbols": "Pb Te Te Pb Pb Te Te Pb Pb Te Te Pb Pb Te Te Pb Pb Te Te Pb Pb Te Te Pb Pb Te Te Pb Pb Te Te Pb Pb Te Te Pb Pb Te Te Pb Pb Te Te Pb Pb Te Te Pb Mo Mo C C Mo Mo Mo Mo C C Mo Mo Mo Mo C C Mo Mo Mo Mo C C Mo Mo Mo Mo C C Mo Mo Mo Mo C C Mo Mo Mo Mo C C Mo Mo Mo Mo C C Mo Mo Mo Mo C C Mo Mo Mo Mo C C Mo Mo Mo Mo C C Mo Mo Mo Mo C C Mo Mo", "substrate_atoms": 48, "positions_from_the_learned_potential_A": [[0.01, 0.08, 7.11], [2.31, 6.65, 8.57], [4.6, 2.64, 8.59], [2.3, 1.4, 10.34], [0.01, 5.35, 10.67], [0.0, 0.0, 12.4], [2.3, 3.99, 12.4], [0.0, 2.66, 14.28], [2.3, 6.64, 14.28], [2.3, 1.33, 16.16], [4.6, 5.31, 16.16], [2.3, 3.99, 18.04], [0.0, 7.97, 18.04], [0.0, 2.66, 19.92], [2.3, 6.64, 19.92], [0.0, 5.31, 21.8], [2.3, 1.33, 21.8], [2.33, 3.88, 23.62], [0.06, 8.22, 23.64], [2.48, 6.71, 25.3], [4.21, 2.41, 25.82], [0.18, 5.19, 26.67], [2.07, 1.5, 28.08], [2.56, 5.0, 28.76], [0.01, 8.05, 7.11], [2.31, 14.62, 8.57], [4.6, 10.61, 8.59], [2.3, 9.37, 10.34], [0.01, 13.32, 10.67], [0.0, 7.97, 12.4], [2.3, 11.96, 12.4], [0.0, 10.63, 14.28], [2.3, 14.61, 14.28], [2.3, 9.3, 16.16], [4.6, 13.28, 16.16], [2.3, 11.96, 18.04], [0.0, 0.0, 18.04], [0.0, 10.63, 19.92], [2.3, 14.61, 19.92], [0.0, 13.28, 21.8], [2.3, 9.3, 21.8], [2.2, 12.06, 23.94], [4.5, 15.8, 23.69], [2.13, 14.72, 25.67], [0.01, 10.76, 25.8], [4.29, 13.65, 27.94], [3.17, 8.33, 28.12], [1.83, 11.18, 28.47], [3.9, 4.15, 40.66], [1.21, 5.98, 40.66], [0.25, 7.72, 40.89], [2.56, 5.06, 39.33], [3.73, 6.8, 39.28], [1.38, 8.64, 39.28], [1.39, 5.98, 37.81], [3.72, 4.15, 37.81], [2.56, 7.72, 37.79], [0.26, 5.07, 36.27], [1.43, 8.64, 36.26], [3.68, 6.81, 36.26], [3.69, 4.14, 34.79], [1.42, 5.99, 34.78], [0.26, 7.73, 34.77], [2.55, 5.06, 33.3], [3.74, 6.82, 33.22], [1.36, 8.64, 33.18], [1.39, 5.94, 31.82], [3.72, 4.15, 31.83], [2.55, 7.74, 31.69], [0.25, 5.03, 30.29], [1.31, 8.61, 30.25], [3.9, 6.86, 30.36], [3.9, 14.77, 40.66], [1.21, 0.67, 40.66], [0.25, 2.41, 40.89], [2.56, 15.69, 39.33], [3.73, 1.49, 39.28], [1.38, 3.32, 39.28], [1.39, 0.67, 37.81], [3.72, 14.78, 37.81], [2.56, 2.41, 37.79], [0.26, 15.69, 36.27], [1.43, 3.32, 36.26], [3.68, 1.5, 36.26], [3.69, 14.76, 34.79], [1.43, 0.67, 34.78], [0.25, 2.4, 34.77], [2.56, 15.67, 33.3], [3.74, 1.49, 33.21], [1.36, 3.3, 33.2], [1.37, 0.61, 31.85], [3.73, 14.79, 31.81], [2.55, 2.38, 31.68], [0.23, 15.72, 30.28], [1.19, 3.18, 30.32], [3.79, 1.48, 30.27], [3.9, 9.46, 40.66], [1.21, 11.29, 40.66], [0.25, 13.04, 40.89], [2.56, 10.38, 39.33], [3.73, 12.12, 39.28], [1.38, 13.95, 39.28], [1.39, 11.29, 37.81], [3.72, 9.46, 37.81], [2.56, 13.04, 37.79], [0.26, 10.38, 36.27], [1.43, 13.95, 36.26], [3.68, 12.12, 36.26], [3.69, 9.47, 34.77], [1.42, 11.3, 34.77], [0.26, 13.04, 34.77], [2.55, 10.39, 33.27], [3.74, 12.14, 33.21], [1.38, 13.92, 33.2], [1.41, 11.29, 31.78], [3.74, 9.52, 31.8], [2.56, 13.06, 31.66], [0.25, 10.37, 30.21], [1.29, 14.01, 30.27], [3.86, 12.16, 30.29]], "relaxed_positions_A": [[0.01, 0.08, 7.11], [2.31, 6.65, 8.57], [4.6, 2.64, 8.59], [2.3, 1.4, 10.34], [0.01, 5.35, 10.67], [0.0, 0.0, 12.4], [2.3, 3.99, 12.4], [0.0, 2.66, 14.28], [2.3, 6.64, 14.28], [2.3, 1.33, 16.16], [4.6, 5.31, 16.16], [2.3, 3.99, 18.04], [0.0, 7.97, 18.04], [0.0, 2.66, 19.92], [2.3, 6.64, 19.92], [0.0, 5.31, 21.8], [2.3, 1.33, 21.8], [2.33, 3.9, 23.6], [0.05, 8.2, 23.63], [2.51, 6.77, 25.32], [4.01, 2.36, 25.78], [0.17, 5.11, 26.6], [1.98, 1.41, 28.11], [2.64, 4.96, 28.73], [0.01, 8.05, 7.11], [2.31, 14.62, 8.57], [4.6, 10.61, 8.59], [2.3, 9.37, 10.34], [0.01, 13.32, 10.67], [0.0, 7.97, 12.4], [2.3, 11.96, 12.4], [0.0, 10.63, 14.28], [2.3, 14.61, 14.28], [2.3, 9.3, 16.16], [4.6, 13.28, 16.16], [2.3, 11.96, 18.04], [0.0, 0.0, 18.04], [0.0, 10.63, 19.92], [2.3, 14.61, 19.92], [0.0, 13.28, 21.8], [2.3, 9.3, 21.8], [2.22, 12.06, 23.89], [4.53, 15.83, 23.68], [2.09, 14.66, 25.68], [0.04, 10.83, 25.79], [4.36, 13.62, 27.82], [3.24, 8.34, 28.11], [1.92, 11.18, 28.41], [3.9, 4.14, 40.64], [1.2, 5.97, 40.64], [0.25, 7.71, 40.88], [2.55, 5.06, 39.32], [3.73, 6.8, 39.26], [1.38, 8.63, 39.27], [1.39, 5.97, 37.79], [3.72, 4.14, 37.79], [2.56, 7.71, 37.77], [0.25, 5.06, 36.25], [1.43, 8.63, 36.25], [3.68, 6.8, 36.25], [3.68, 4.15, 34.76], [1.43, 5.97, 34.76], [0.27, 7.72, 34.76], [2.55, 5.05, 33.26], [3.74, 6.82, 33.21], [1.38, 8.64, 33.18], [1.43, 5.97, 31.74], [3.71, 4.12, 31.77], [2.56, 7.74, 31.66], [0.25, 5.02, 30.22], [1.31, 8.62, 30.22], [3.92, 6.85, 30.33], [3.9, 14.76, 40.64], [1.2, 0.66, 40.64], [0.25, 2.4, 40.88], [2.55, 15.68, 39.32], [3.73, 1.48, 39.26], [1.38, 3.31, 39.27], [1.39, 0.66, 37.79], [3.72, 14.77, 37.79], [2.56, 2.4, 37.77], [0.25, 15.69, 36.25], [1.43, 3.32, 36.25], [3.68, 1.49, 36.25], [3.68, 14.77, 34.76], [1.42, 0.66, 34.77], [0.25, 2.4, 34.77], [2.55, 15.68, 33.27], [3.73, 1.48, 33.19], [1.36, 3.3, 33.2], [1.36, 0.61, 31.8], [3.73, 14.77, 31.78], [2.54, 2.37, 31.66], [0.2, 15.71, 30.19], [1.19, 3.19, 30.28], [3.79, 1.48, 30.23], [3.9, 9.45, 40.64], [1.2, 11.29, 40.64], [0.25, 13.03, 40.88], [2.55, 10.37, 39.32], [3.73, 12.11, 39.26], [1.38, 13.94, 39.27], [1.39, 11.29, 37.79], [3.72, 9.46, 37.79], [2.56, 13.03, 37.77], [0.25, 10.37, 36.25], [1.43, 13.94, 36.25], [3.68, 12.12, 36.25], [3.7, 9.46, 34.75], [1.42, 11.28, 34.75], [0.26, 13.02, 34.76], [2.56, 10.38, 33.24], [3.74, 12.13, 33.18], [1.37, 13.93, 33.19], [1.42, 11.28, 31.72], [3.74, 9.51, 31.76], [2.54, 13.06, 31.63], [0.25, 10.38, 30.11], [1.28, 14.02, 30.22], [3.88, 12.16, 30.28]], "largest_force_eV_per_A": 0.057}, "notes_on_the_results": {"warnings": ["PbTe's bare levels, and so the dipole, are those of its partly filled plane, and may be far from a real surface's. So may the line-up, where the crystals hardly bond.", "Spin–orbit coupling may close or invert PbTe's gap, so its edges may be out by a few tenths of an eV.", "The joined cell has rearranged, moving an atom of Te in PbTe by 1.5 Å, and another search could end elsewhere.", "The comparison with measurements had no search of the whole zone, and took every spin–orbit shift from r²SCAN, so it doesn't test how the edges of PbTe are found here.", "Another pair of endings ties with the first, in this ranking or in the potential's alone, so its values could have come first."], "why_null": "Values of electron_barrier_eV, hole_barrier_eV, interface_dipole_eV and other_endings that aren't known to be sound are left out."}, "run_times": ["structure search with the learned potential PET-MAD and D3 (120 atoms): 156 s on 16 vCPUs (Intel Xeon).", "r²SCAN+rVV10 potentials and edges of a bulk crystal in our DFT code (2 atoms): 8 s on 16 vCPUs (Intel Xeon).", "HSE06 band edges of a bulk crystal in our DFT code (2 atoms): 7 s on 16 vCPUs (AMD EPYC).", "r²SCAN+rVV10 relaxation of a slab in our DFT code, 5 runs (48 to 120 atoms): 94 to 592 s each on 16 vCPUs (Intel Xeon).", "r²SCAN+rVV10 single point of a slab in our DFT code, 5 runs (48 to 120 atoms): 78 to 595 s each on 16 vCPUs (Intel Xeon).", "HSE06 band edges of PbTe, at listed points and over the zone, in our DFT code (2 atoms): 8 s on 16 vCPUs (AMD EPYC).", "HSE06 band edges of PbTe over the zone, without and with spin–orbit coupling, each started from r²SCAN, in our DFT code (2 atoms): 23 s on 16 vCPUs (Intel Xeon)."]}